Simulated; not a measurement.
{"series": "Ir clusters on monolayer MoSe₂", "what_changes": "the number of atoms", "about": "These values are gathered from the members' own records, and the series may have further members that aren't given here. A pair of members is compared in the methods that have both. The methods disagree on it if two put it in opposite orders, each by more than any stated margin, and it's otherwise too close to tell if one is within that margin. Signs are counted likewise. A percentage is null where the mean size is within the margin. Agreement between methods doesn't show that they're right.", "quantities": [{"quantity": "heaped less flat, for the whole cluster (positive if flat is lower), in eV", "methods_and_checks": ["Slab DFT in our DFT code, on the lowest flat and heaped clusters that a search with learned potentials and DFT found. Each semilocal method relaxed those, and any hybrid's or VASP's values are single points. A positive binding is a gain. One that breaks or much stretches a bond of the slab counts as reacted, and is used only where no other was found, or where most clusters react. A cluster is heaped if an atom sits on top of others, or stands over 1.2 Å above one and clearly further from the slab, so an upright one counts. Any other is called flat, and can be tilted, puckered or even three-dimensional. Either may be a saddle. This method missed our own marks against measurements. In r²SCAN+rVV10, dimers' binding on metals had a median error of 47% (0.09 eV; always guessing the measured median gives 34%), too strong in 6 of 14, with the right sign in 10 of 11 changes over 0.1 eV. Lone atoms' binding, nearly all on metals, had a median error of 26% (0.53 eV; always guessing the measured median gives 15%), too strong in 21 of 26, with the right sign in 48 of 62 changes over 0.1 eV. Whether the flat cluster of six is the lower gave the observed wetting in 50 of 59 pairs, and wrongly said 'wets' in 9 and 'does not wet' in 0, while guessing that metals alone are wetted gets 50. No nitride, silica or passivated face was among these. The search can miss a form's lowest cluster, and the slab, its mesh or a sheet's cell can be too small. A search of twice the effort from another seed, on 25 random pairs whose surface mostly stays intact, ended over 0.1 eV lower for 8 of 129 structures and as much higher for 1 (by at most 1.2 eV, or 11% of that one's binding against free atoms). It found 6 forms that the first hadn't, and missed 3. With a denser mesh (and a metal one layer thicker) or a wider sheet, the binding per atom of 12 clusters of four against free atoms moved by at most 0.09 eV (2%). Heaped less flat moved by at most 0.11 eV (10% of its mean size), but for one case whose new search missed the lowest heap, by 2.0 eV."], "members": [{"member": "2 atoms", "note": "Its flat form's atoms differ in height by 0.9 Å, so that form isn't a level layer. A reacted structure lies 2.9 eV lower in r²SCAN+rVV10. Its own record lists doubts.", "r²SCAN+rVV10": -0.13, "PBEsol": 0.14, "rev-vdW-DF2": -0.05, "HSE06+D3(BJ)": 0.08}, {"member": "3 atoms", "note": "Its flat form's atoms differ in height by 0.9 Å, so that form isn't a level layer. Its own record lists doubts.", "r²SCAN+rVV10": -0.69, "PBEsol": -0.71, "rev-vdW-DF2": -0.6}, {"member": "4 atoms", "note": "Its own record lists doubts.", "r²SCAN+rVV10": -0.82, "PBEsol": -1.54, "rev-vdW-DF2": -0.96, "HSE06+D3(BJ)": -1.06}, {"member": "5 atoms", "note": "Its own record lists doubts.", "r²SCAN+rVV10": -1.58, "PBEsol": -1.62, "rev-vdW-DF2": -1.56}, {"member": "6 atoms", "note": "Its own record lists doubts.", "r²SCAN+rVV10": -1.5, "PBEsol": -1.47, "rev-vdW-DF2": -1.3, "HSE06+D3(BJ)": -1.43}], "agreement": {"margin": 0.05, "all methods": {"on_each_member's_sign": {"agree": 4, "disagree": 1}, "on_each_pair's_order": {"agree": 9, "disagree": 1}}, "PBEsol against r²SCAN+rVV10": {"on_each_member's_sign": {"agree": 4, "disagree": 1}, "on_each_pair's_order": {"agree": 9, "disagree": 1}, "mean_difference": -0.096, "mean_absolute_difference_as_percent_of_the_mean_size": 22.9, "mean_absolute_difference_in_changes_between_members_as_percent_of_their_mean_size": 55.3}, "rev-vdW-DF2 against r²SCAN+rVV10": {"on_each_member's_sign": {"agree": 4, "disagree": 0, "too_close_to_tell": 1}, "on_each_pair's_order": {"agree": 10, "disagree": 0}, "mean_difference": 0.05, "mean_absolute_difference_as_percent_of_the_mean_size": 11.2, "mean_absolute_difference_in_changes_between_members_as_percent_of_their_mean_size": 20.2}, "HSE06+D3(BJ) against r²SCAN+rVV10": {"on_each_member's_sign": {"agree": 2, "disagree": 1}, "on_each_pair's_order": {"agree": 3, "disagree": 0}, "mean_difference": 0.0133, "mean_absolute_difference_as_percent_of_the_mean_size": 21.2, "mean_absolute_difference_in_changes_between_members_as_percent_of_their_mean_size": 32.8}}}, {"quantity": "binding of the last atom, against a lone adatom, in eV", "methods_and_checks": ["Slab DFT in our DFT code, on the lowest flat and heaped clusters that a search with learned potentials and DFT found. Each semilocal method relaxed those, and any hybrid's or VASP's values are single points. A positive binding is a gain. One that breaks or much stretches a bond of the slab counts as reacted, and is used only where no other was found, or where most clusters react. A cluster is heaped if an atom sits on top of others, or stands over 1.2 Å above one and clearly further from the slab, so an upright one counts. Any other is called flat, and can be tilted, puckered or even three-dimensional. Either may be a saddle. This method missed our own marks against measurements. In r²SCAN+rVV10, dimers' binding on metals had a median error of 47% (0.09 eV; always guessing the measured median gives 34%), too strong in 6 of 14, with the right sign in 10 of 11 changes over 0.1 eV. Lone atoms' binding, nearly all on metals, had a median error of 26% (0.53 eV; always guessing the measured median gives 15%), too strong in 21 of 26, with the right sign in 48 of 62 changes over 0.1 eV. Whether the flat cluster of six is the lower gave the observed wetting in 50 of 59 pairs, and wrongly said 'wets' in 9 and 'does not wet' in 0, while guessing that metals alone are wetted gets 50. No nitride, silica or passivated face was among these. The search can miss a form's lowest cluster, and the slab, its mesh or a sheet's cell can be too small. A search of twice the effort from another seed, on 25 random pairs whose surface mostly stays intact, ended over 0.1 eV lower for 8 of 129 structures and as much higher for 1 (by at most 1.2 eV, or 11% of that one's binding against free atoms). It found 6 forms that the first hadn't, and missed 3. With a denser mesh (and a metal one layer thicker) or a wider sheet, the binding per atom of 12 clusters of four against free atoms moved by at most 0.09 eV (2%). Heaped less flat moved by at most 0.11 eV (10% of its mean size), but for one case whose new search missed the lowest heap, by 2.0 eV."], "members": [{"member": "2 atoms", "note": "Its flat form's atoms differ in height by 0.9 Å, so that form isn't a level layer. A reacted structure lies 2.9 eV lower in r²SCAN+rVV10. Its own record lists doubts.", "r²SCAN+rVV10": 0.9, "PBEsol": 0.59, "rev-vdW-DF2": 0.8, "HSE06+D3(BJ)": 0.64}, {"member": "3 atoms", "note": "Its flat form's atoms differ in height by 0.9 Å, so that form isn't a level layer. Its own record lists doubts.", "r²SCAN+rVV10": 2.34, "PBEsol": 2.53, "rev-vdW-DF2": 2.44}, {"member": "4 atoms", "note": "Its own record lists doubts.", "r²SCAN+rVV10": 2.18, "PBEsol": 2.34, "rev-vdW-DF2": 2.16}, {"member": "5 atoms", "note": "Its own record lists doubts.", "r²SCAN+rVV10": 2.82, "PBEsol": 2.26, "rev-vdW-DF2": 2.77}, {"member": "6 atoms", "note": "Its own record lists doubts.", "r²SCAN+rVV10": 2.6, "PBEsol": 2.53, "rev-vdW-DF2": 2.66}], "agreement": {"margin": 0.05, "all methods": {"on_each_member's_sign": {"agree": 5, "disagree": 0}, "on_each_pair's_order": {"agree": 6, "disagree": 3, "too_close_to_tell": 1}}, "PBEsol against r²SCAN+rVV10": {"on_each_member's_sign": {"agree": 5, "disagree": 0}, "on_each_pair's_order": {"agree": 6, "disagree": 3, "too_close_to_tell": 1}, "mean_difference": -0.118, "mean_absolute_difference_as_percent_of_the_mean_size": 11.9, "mean_absolute_difference_in_changes_between_members_as_percent_of_their_mean_size": 46.2}, "rev-vdW-DF2 against r²SCAN+rVV10": {"on_each_member's_sign": {"agree": 5, "disagree": 0}, "on_each_pair's_order": {"agree": 10, "disagree": 0}, "mean_difference": -0.002, "mean_absolute_difference_as_percent_of_the_mean_size": 3.0, "mean_absolute_difference_in_changes_between_members_as_percent_of_their_mean_size": 12.0}}}, {"quantity": "energy per atom over the bulk metal, in eV", "methods_and_checks": ["Slab DFT in our DFT code, on the lowest flat and heaped clusters that a search with learned potentials and DFT found. Each semilocal method relaxed those, and any hybrid's or VASP's values are single points. A positive binding is a gain. One that breaks or much stretches a bond of the slab counts as reacted, and is used only where no other was found, or where most clusters react. A cluster is heaped if an atom sits on top of others, or stands over 1.2 Å above one and clearly further from the slab, so an upright one counts. Any other is called flat, and can be tilted, puckered or even three-dimensional. Either may be a saddle. This method missed our own marks against measurements. In r²SCAN+rVV10, dimers' binding on metals had a median error of 47% (0.09 eV; always guessing the measured median gives 34%), too strong in 6 of 14, with the right sign in 10 of 11 changes over 0.1 eV. Lone atoms' binding, nearly all on metals, had a median error of 26% (0.53 eV; always guessing the measured median gives 15%), too strong in 21 of 26, with the right sign in 48 of 62 changes over 0.1 eV. Whether the flat cluster of six is the lower gave the observed wetting in 50 of 59 pairs, and wrongly said 'wets' in 9 and 'does not wet' in 0, while guessing that metals alone are wetted gets 50. No nitride, silica or passivated face was among these. The search can miss a form's lowest cluster, and the slab, its mesh or a sheet's cell can be too small. A search of twice the effort from another seed, on 25 random pairs whose surface mostly stays intact, ended over 0.1 eV lower for 8 of 129 structures and as much higher for 1 (by at most 1.2 eV, or 11% of that one's binding against free atoms). It found 6 forms that the first hadn't, and missed 3. With a denser mesh (and a metal one layer thicker) or a wider sheet, the binding per atom of 12 clusters of four against free atoms moved by at most 0.09 eV (2%). Heaped less flat moved by at most 0.11 eV (10% of its mean size), but for one case whose new search missed the lowest heap, by 2.0 eV."], "members": [{"member": "2 atoms", "note": "Its flat form's atoms differ in height by 0.9 Å, so that form isn't a level layer. A reacted structure lies 2.9 eV lower in r²SCAN+rVV10. Its own record lists doubts.", "r²SCAN+rVV10": 4.24, "PBEsol": 4.33, "rev-vdW-DF2": 4.15}, {"member": "3 atoms", "note": "Its flat form's atoms differ in height by 0.9 Å, so that form isn't a level layer. Its own record lists doubts.", "r²SCAN+rVV10": 3.61, "PBEsol": 3.58, "rev-vdW-DF2": 3.47}, {"member": "4 atoms", "note": "Its own record lists doubts.", "r²SCAN+rVV10": 3.33, "PBEsol": 3.26, "rev-vdW-DF2": 3.2}, {"member": "5 atoms", "note": "Its own record lists doubts.", "r²SCAN+rVV10": 3.04, "PBEsol": 3.08, "rev-vdW-DF2": 2.92}, {"member": "6 atoms", "note": "Its own record lists doubts.", "r²SCAN+rVV10": 2.88, "PBEsol": 2.91, "rev-vdW-DF2": 2.75}], "agreement": {"margin": 0.04, "all methods": {"on_each_member's_sign": {"agree": 5, "disagree": 0}, "on_each_pair's_order": {"agree": 10, "disagree": 0}}, "PBEsol against r²SCAN+rVV10": {"on_each_member's_sign": {"agree": 5, "disagree": 0}, "on_each_pair's_order": {"agree": 10, "disagree": 0}, "mean_difference": 0.012, "mean_absolute_difference_as_percent_of_the_mean_size": 1.5, "mean_absolute_difference_in_changes_between_members_as_percent_of_their_mean_size": 11.9}, "rev-vdW-DF2 against r²SCAN+rVV10": {"on_each_member's_sign": {"agree": 5, "disagree": 0}, "on_each_pair's_order": {"agree": 10, "disagree": 0}, "mean_difference": -0.122, "mean_absolute_difference_as_percent_of_the_mean_size": 3.6, "mean_absolute_difference_in_changes_between_members_as_percent_of_their_mean_size": 3.3}}}]}